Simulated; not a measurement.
{"formula": "Sr3Lu2O6", "space_group": "I4/mmm", "property": "Bader charges", "method": {"name": "r²SCAN, with Bader's analysis of the density", "program": "our DFT code", "known_error": "In our tests on over 100 crystals, our DFT code's and VASP's mean charges of an element differed by 0.01 e in the median, and by about 0.3 e at most, in perchlorates, where our DFT code's match a calculation with all the electrons."}, "notes": ["A Bader charge is not an oxidation state: in a salt it's usually smaller, and in an alloy it also counts how the atoms share the space.", "Our own script averages the atoms' charges, and gives any maximum of the density on a bond between two like atoms of a non-metal or metalloid to those atoms.", "The remaining notes are on the crystal's structure and ground state.", "The gap in r²SCAN is typically 20 to 30% too narrow, by our tests."], "structure": {"cell": {"a": 4.215, "c": 20.238}, "sites": [["Sr", "2a", 0, 0, 0], ["Sr", "4e", 0, 0, 0.1819], ["Lu", "4e", 0, 0, 0.3996], ["O", "4e", 0, 0, 0.2982], ["O", "8g", 0, 0.5, 0.0806]], "relaxed_in": "r²SCAN", "starting_structure": "a guess, made by putting other elements into a structure that a learned potential had relaxed, and scaling its cell"}, "values": {"mean_charges_e": {"Sr": 1.59, "Lu": 2.05, "O": -1.48}, "mean_basin_volumes_Å3": {"Sr": 17.9, "Lu": 12.8, "O": 16.8}}, "ground_state": {"method": "r²SCAN", "program": "our DFT code", "energy_above_hull_meV_per_atom": 125, "magnetic_order": "none"}, "run_times": {"this_property": ["Our DFT code, r²SCAN single point with Bader charges (11 atoms, 243 k-points): 9 s on 4 vCPUs (AMD EPYC)."]}}